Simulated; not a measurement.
{"formula": "Mg2TaN3", "space_group": "C2/m", "property": "lattice thermal conductivity", "of": {"temperature_K": 300}, "method": {"name": "harmonic phonons by finite displacements in r²SCAN", "program": "Our DFT code for the forces and phonopy 4.13 for the interpolation, with our own scripts for the force constants and sums", "known_error": "In our tests of r²SCAN, 11 of 136 crystals with a measured structure had an imaginary mode, and in 7 crystals whose lowest mode was at 20i to 73i cm⁻¹, VASP's lay within 9 cm⁻¹ of it."}, "notes": ["Wavevectors q are in the reciprocal axes of the conventional cell. After ≡ comes the shortest equivalent one.", "The values leave out spin–orbit coupling.", "The remaining notes are on the crystal's structure and ground state.", "The gap in r²SCAN is typically 20 to 30% too narrow, by our tests."], "values": {"conductivity_W_per_m_K": null}, "structure": {"cell": {"a": 5.35, "b": 9.251, "c": 5.351, "beta": 109.64}, "sites": [["Mg", "2a", 0, 0, 0], ["Mg", "2d", 0, 0.5, 0.5], ["Mg", "4g", 0, 0.3372, 0], ["Ta", "4h", 0, 0.168, 0.5], ["N", "4i", 0.2308, 0, 0.7377], ["N", "8j", 0.2479, 0.1743, 0.2672]], "relaxed_in": "r²SCAN", "starting_structure": "a guess, made by putting other elements into another crystal's structure, and relaxing or resizing it with learned potentials"}, "ground_state": {"method": "r²SCAN", "program": "our DFT code", "energy_above_hull_meV_per_atom": 0, "magnetic_order": "none"}, "notes_on_the_results": {"notes": ["No conductivity was calculated, since the Boltzmann equation needs every phonon to be real.", "There are imaginary modes at 4 of the 6 wavevectors that were calculated. The lowest calculated mode is 39i cm⁻¹ at the zone-boundary point q = (1, 0, 0) ≡ (0, 1, 0). It has 99% of its kinetic energy on Ta, and moves the atoms mostly along a. Ta moves furthest. So the crystal would distort at 0 K, unless zero-point motion prevents it. Heat can make such a structure stable, which harmonic phonons can't show."]}, "run_times": {"this_property": ["Our DFT code, r²SCAN single point, 27 runs (12 atoms, 192 k-points): 18 to 32 s each on 4 vCPUs (AMD EPYC), summing to 13 min.", "Our DFT code, r²SCAN single point, 72 runs (24 atoms, 96 k-points): 12 to 25 s each on 16 vCPUs (AMD EPYC), summing to 20 min.", "Our DFT code, r²SCAN DFPT permittivity and Born charges with their ground state (12 atoms, 5×5×5 k-mesh, further k-points of its own for the field's response): 19 s on 16 vCPUs (AMD EPYC).", "phonopy, phonon spectrum and thermal properties from given force constants (12 atoms): 4 s on 4 vCPUs (AMD EPYC).", "phonopy, phonon density of states from given force constants (12 atoms): 3 s on 4 vCPUs (AMD EPYC).", "Together these used 6.2 vCPU-hours."]}}